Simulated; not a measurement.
{"film": "amorphous In–Ga–Zn oxide (In:Ga:Zn = 2:1:2)", "defect": "one F in place of an O", "series": "F atoms in place of O in amorphous In–Ga–Zn oxide (In:Ga:Zn = 2:1:2), from site to site", "method": "Plane-wave PAW DFT in our DFT code, at the one k-point (¼, ¼, ¼) and at the film's own fixed lattice. r²SCAN found the structures, with the middle of a smooth cutoff at 330 eV in the searches and then at 540 eV. HSE06, DD-PBE0 and HISS are single points at those structures, at 510 eV. DD-PBE0 has 1/ε∞ = 0.265 of exact exchange, by the film's calculated ε∞, and HISS is a double range-separated hybrid. An even number of electrons was relaxed without spin, and then tested for a lower magnetic state in r²SCAN, but not in the hybrids. \"HSE06, relaxed\" is no single point, but has each structure converged again in HSE06. At each charge DFT relaxed starting structures about the site. Where a first round of those gave a form of the wanted sort, with an even number of electrons, a learned potential proposed more. The lowest form of that sort was taken, which needn't be the lowest in the cell. Where hops were searched, it then settled, step by step, into any lower minimum that it reaches with its charge kept, either over less than 0.2 eV or, if that minimum is no hop away, by a way no higher than its lowest hop. The film wasn't annealed about it. At +1 it's the ion F⁻ at the chosen O's site, or within 2.5 Å of it. At −1, r²SCAN searched for a form that traps two further electrons on metals, of which one lies within 4.2 Å of that site or of the ion. Where there is none, or the level (+1/−1) lies over the conduction edge, it's a shallow donor as far as this search shows, and any such trap is at most metastable. Its starts had the ion at or beside its site, so that form and level are for an ion that has had no time to diffuse away. Parting into a neutral vacancy and a distant ion is often lower, and is estimated apart, where both were calculated. That adds the vacancy's formation energy to that of the added ion that is its cell's lowest in r²SCAN, with no interaction or barrier. Charge 0 wasn't searched, since all three traps of one electron that we tested gave it to the band in a larger cell. A hop moves the defect by over 1.5 Å, or changes which anions are bonded to each other. It keeps its charge all the way, and in r²SCAN has a barrier back of at least 0.15 eV. Ways on which the charge leaves for a band weren't aimed at, and don't count. A move of under 2.5 Å counts only if the ion both loses a metal and gains one. Changing places with an O was hardly searched. A hop may only cross the void that it's in, and leaving that can take several times as much, so the lowest doesn't show how mobile it is. Its hops were aimed at places between the film's atoms. Most leave its own site vacant, though an O may move in. Those by way of a second vacancy, which may be far lower, weren't searched. A hop's barrier is r²SCAN's highest saddle over the start, with no zero-point energy or correction for images. Where it has several, those within 0.1 eV of that one were tested too, and some lower ones, as where its prefactor is large. Its rate adds the waiting time over any of them that lengthens the wait by a quarter or more in some method. An untested one may still be the slowest. A rate is along that one way, and counts no time in any minimum but the start. A hop's end may fall further. A single hop may be undone, so these aren't the activation energies of diffusion. Climbing-image nudged elastic bands (NEBs) ran towards the likeliest neighbouring minima. A saddle was sought at each hump, and any that converged was relaxed down both sides, until saddles, or NEBs with no hump, joined the two ends, or a few rounds had run. The lowest hops found are given, with each sort of end in turn. Rates are from harmonic transition-state theory with quantum modes and no thermal expansion, times Skodje and Truhlar's tunnelling factor for a parabolic barrier. A prefactor is one saddle's rate divided by exp(−barrier/kT), so it includes the zero-point energy, which the barrier leaves out. Every method's rate has r²SCAN's prefactor, in which any other mode within 15 cm⁻¹ of zero counts as 15. The modes are the whole cell's, at the lower cutoff. Structures and charges are r²SCAN's. A way that was still unjoined after a few rounds of NEBs was dropped, unless those put it under every joined hop, in which case more were run. In, Ga and Zn count as bonded to O, F or N within 2.65, 2.35 and 2.5 Å, and to Cl within 0.35 more. Two anions are bonded within 2.1 Å, or 2.3 with Cl. A metal's count of O leaves out an added O₂. Its bond to O is broken or made if it passes that length by 0.15 Å on both sides.", "film's_making": "The film is modelled by 7 cubic, periodic and stoichiometric cells of 161 atoms, with no surface and no hydrogen of their own. A learned potential cooled each from a melt, at 10 K/ps from 1,900 to 700 K, at no pressure. 1 more of this film's cells was dropped for beginning to crystallise. r²SCAN relaxed the cells to zero pressure, though a cube keeps a shear stress of about 1 GPa, and aged them: it put a vacancy (neutral, and +2) or a proton at each O, or a hydride beside each metal atom, relaxed, undid that and relaxed again, and kept any form that was over 0.04 eV lower with no O–O or metal–metal bond. A wider search can still find lower ones. A sputtered or ALD film isn't made so, and its structure may differ.", "known_errors": "At 14 sites of seven such defects in two compositions, r²SCAN's search was repeated with about twice the starts and paths. Two, of F and Cl in an O's place, found lower starts and hadn't ended. Of the others' 14 lowest barriers, eight stayed within 0.05 eV, and six fell, by 3 to 23%, so a lower hop is often missed. Converged again in cells four times as large, in r²SCAN at the lower cutoff, 13 barriers moved by 0.06 eV (root mean square; 4% of their mean), and one of them by about 20%. Another, which moves 26 atoms, didn't converge there. At the same structures, 94 r²SCAN barriers, none of them O₂'s, differed in VASP by 0.05 eV (root mean square; 4% of their mean), and the oxide ion's by 9%. Against the RPA at the same structures, 131 barriers of F, Cl, N₂ and the oxide ion differed by 8% in r²SCAN, 4% in HSE06, 5% in DD-PBE0 and 14% in HISS (root mean squares, over their mean of 1.3 eV). These defects' prefactors weren't tested, and nor was the harmonic approximation.", "lab_check": "We know of no measured barrier or rate that is surely this defect's, so these values are unchecked.", "cell": {"atoms": "In28 Ga14 Zn28 O91", "side_Å": 12.72, "film's_density_g/cm³": 6.03}, "site": "cell 4, site 157 (InGa2), an O that was chosen at random, apart from its cell's others", "charges": [{"charge": "+1", "start": {"it_is": "a fluoride ion", "its_anions": [{"atom": "F", "its_metals_(and_how_many_O_each_has)": "Ga at 1.83 Å (3 O), Ga at 2.21 Å (4 O), In at 2.28 Å (6 O)", "Bader_charge_e": -0.79}]}, "search": "36 relaxations at neighbouring places, 27 NEBs and 25 saddles, some of which may be the same", "hops": [{"hop": "F moves to another place", "its_move_Å": 3.15, "its_metals": {"kept": "none", "lost": "InGa2", "gained": "In2Zn"}, "from_its_site_at_the_start_and_the_end_Å": [0.5, 2.7], "an_O_ends_within_1_Å_of_where_it_was": false, "saddles_on_the_way": 1, "film's_change": {"furthest_move": "F by 3.15 Å", "move_over_0.5_Å": "1 F and 2 O", "bonds_broken": "1 In–O and 1 Zn–O", "bonds_made": "1 Ga–O and 2 Zn–O"}, "saddle": {"its_unstable_mode_moves_most": "F", "its_anions": [{"atom": "F", "its_metals_(and_how_many_O_each_has)": "Ga at 2.17 Å (4 O), Zn at 2.19 Å (5 O), In at 2.42 Å (6 O), In at 2.61 Å (6 O)", "Bader_charge_e": -0.81}], "atoms_within_3.5_Å_of_the_moving_F_xyz": "F 0.00 0.00 0.00; Ga 0.32 1.38 1.65; Zn 1.88 0.00 -1.12; O 1.20 2.07 0.09; In -0.63 -2.22 -0.76; O -1.98 -1.18 0.87; In -2.55 0.33 -0.47; O 1.06 -0.11 2.45; O 1.53 -1.98 -0.99; O -1.66 -0.93 -1.96; Zn -0.64 -1.43 2.33; O -1.47 1.92 -1.55; O -1.38 0.94 2.59; Ga -0.06 2.96 -0.94; O -0.06 -3.00 1.08; O 3.34 0.20 0.27; O 1.01 0.94 -3.13; Ga 2.81 -0.30 1.93", "imaginary_wavenumber_cm⁻¹": 58}, "end": {"it_is": "a fluoride ion", "its_anions": [{"atom": "F", "its_metals_(and_how_many_O_each_has)": "Zn at 1.90 Å (3 O), In at 2.25 Å (5 O), In at 2.42 Å (5 O)", "Bader_charge_e": -0.8}]}, "end_over_the_start_eV": {"r²SCAN": 0.98, "HSE06": 1.02, "DD-PBE0": 1.03, "HISS": 1.18, "HSE06, relaxed": 1.01}, "barrier_eV": {"r²SCAN": 1.22, "HSE06": 1.28, "DD-PBE0": 1.29, "HISS": 1.45, "HSE06, relaxed": 1.26}, "barrier's_range_across_methods": {"eV": 0.24, "percent_of_their_mean": 18}, "repeats": [{"method": "Exact exchange with RPA correlation in our DFT code, on r²SCAN's orbitals, with a screening cutoff of 200 eV and at the same k-point and structures. The program warns of so coarse a mesh, but in one InGaZnO₄ cell a 2×2×2 one moved a level and two barriers of vacancies or H by under 0.01 eV (about 1% of a barrier).", "barrier_eV": 1.22}], "zero-point_change_eV": -0.05, "rates": {"100 °C": {"prefactor_THz": 670.0, "log10_of_the_rate_per_second": {"r²SCAN": -1.6, "HSE06": -2.4, "DD-PBE0": -2.6, "HISS": -4.8, "HSE06, relaxed": -2.2}, "range_in_decades": 3.2}, "250 °C": {"prefactor_THz": 580.0, "log10_of_the_rate_per_second": {"r²SCAN": 3.0, "HSE06": 2.5, "DD-PBE0": 2.3, "HISS": 0.7, "HSE06, relaxed": 2.6}, "range_in_decades": 2.3}, "400 °C": {"prefactor_THz": 540.0, "log10_of_the_rate_per_second": {"r²SCAN": 5.6, "HSE06": 5.2, "DD-PBE0": 5.1, "HISS": 3.8, "HSE06, relaxed": 5.3}, "range_in_decades": 1.8}}}], "barriers_of_the_other_hops_that_were_found,_in_r²SCAN_at_the_lower_cutoff_eV": [1.39, 2.07, 2.27, 2.36, 2.4], "notes": ["While its hops were searched, it settled 0.09 eV under the first search's lowest form, in r²SCAN, and they start from there.", "r²SCAN's search also met a minimum 0.36 eV under the start, with the defect 5.6 Å away and 7 of the atoms moved by over 0.5 Å."]}], "note_on_the_runs": "A run of rough relaxations has up to four, with the time of all and the steps of the longest.", "run_times": ["rough r²SCAN relaxations of a search, in our DFT code, 10 runs (161 atoms): 583 to 1,498 s each on 4 vCPUs (AMD EPYC, Intel Xeon).", "rough r²SCAN bands, with their saddles and descents, in our DFT code, 27 runs (161 atoms): 279 to 5,526 s each on 4 vCPUs (AMD EPYC, Intel Xeon).", "r²SCAN saddle search and single point, in our DFT code (161 atoms): 683 s on 8 vCPUs (Intel Xeon).", "single points in HSE06, DD-PBE0, HISS, with the search for lower states, in our DFT code, 2 runs (161 atoms): 40 to 44 s each on one H100.", "HSE06 saddle search and single point, in our DFT code (161 atoms): 30 s on one H100.", "r²SCAN relaxation and single point, in our DFT code (161 atoms): 394 s on 8 vCPUs (Intel Xeon).", "HSE06 relaxation and single point, in our DFT code (161 atoms): 33 s on one H100.", "the whole cell's rough r²SCAN force constants, by finite differences, in our DFT code, 2 runs (161 atoms): 189 to 207 s each on one H100.", "single point with r²SCAN, then the RPA, in our DFT code, 2 runs (161 atoms): 84 to 94 s each on one H100."]}